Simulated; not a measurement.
{"series": "Wet etching by F⁻, with 6 further water molecules: MH–H with two M′H₃ groups", "what_changes": "the elements M and M′", "about": "These values are gathered from the members' own records, and the series may have further members that aren't given here. A pair of members is compared in the methods that have both. The methods disagree on it if two put it in opposite orders, each by more than any stated margin, and it's otherwise too close to tell if one is within that margin. Signs are counted likewise. A percentage is null where the mean size is within the margin. Agreement between methods doesn't show that they're right.", "quantities": [{"quantity": "the free-energy barrier at 25 °C, in kJ/mol, as the largest rise from the separate reactants, their complex or an intermediate", "methods_and_checks": ["Each cluster is a free molecule, whose name gives the bond that breaks after a dash, or as atoms 1 and 2 of its SMILES, and one step's rate isn't a film's etch rate. The functionals' values are def2-TZVPD single points by PySCF 2.15.1, in SMD water unless another continuum is named, on B3LYP-D4's structures, which a learned potential proposed, and with B3LYP-D4's vibrations. Any CCSD(T) is Psi4 1.11's DLPNO, with MP2's correction to the basis limit and ωB97M-V's solvation. The separate reactants are the cluster alone, and the etchant with its waters, each at 1 mol/L but for water, which is pure. Every method's barrier is along the path whose top is the lowest found by ωB97M-V, though it may start from a minimum beside that path, and every method's highest free energy is on that same path, which needn't be the lowest by the other methods. These calculations missed their check against measurements. ωB97M-V's barriers are 13 kJ/mol (17%) off on average for molecules in water, and order 49 of 53 clearly different pairs rightly, but its differences are about as far off as the measured ones are large. Against films' etch rates it's 27 kJ/mol (30%) off for Si, Ge and their compounds, and 44 (54%) too low for metals' oxides. It orders only 24 of 35 clear pairs of films rightly, and wrongly makes nitride faster than silica in dilute HF, and Ge slower than Si in H₂O₂."], "members": [{"member": "SiH(SiH₃)₂–H", "note": "Associative.", "ωB97M-V": 126.2, "PBE0-D3(BJ)": 118.2, "r²SCAN-D4": 108.5, "LC-ωPBE-D3(BJ)": 131.1, "ωB97M-V in C-PCM": 116.0}, {"member": "GeH(GeH₃)₂–H", "note": "Direct.", "ωB97M-V": 178.7, "PBE0-D3(BJ)": 167.8, "r²SCAN-D4": 158.0, "LC-ωPBE-D3(BJ)": 184.2, "ωB97M-V in C-PCM": 174.8}], "agreement": {"margin": 4.0, "all methods": {"on_each_member's_sign": {"agree": 2, "disagree": 0}, "on_each_pair's_order": {"agree": 1, "disagree": 0}}, "PBE0-D3(BJ) against ωB97M-V": {"on_each_member's_sign": {"agree": 2, "disagree": 0}, "on_each_pair's_order": {"agree": 1, "disagree": 0}, "mean_difference": -9.45, "mean_absolute_difference_as_percent_of_the_mean_size": 6.2, "mean_absolute_difference_in_changes_between_members_as_percent_of_their_mean_size": 5.5}, "r²SCAN-D4 against ωB97M-V": {"on_each_member's_sign": {"agree": 2, "disagree": 0}, "on_each_pair's_order": {"agree": 1, "disagree": 0}, "mean_difference": -19.2, "mean_absolute_difference_as_percent_of_the_mean_size": 12.6, "mean_absolute_difference_in_changes_between_members_as_percent_of_their_mean_size": 5.7}, "LC-ωPBE-D3(BJ) against ωB97M-V": {"on_each_member's_sign": {"agree": 2, "disagree": 0}, "on_each_pair's_order": {"agree": 1, "disagree": 0}, "mean_difference": 5.2, "mean_absolute_difference_as_percent_of_the_mean_size": 3.4, "mean_absolute_difference_in_changes_between_members_as_percent_of_their_mean_size": 1.1}, "ωB97M-V in C-PCM against ωB97M-V": {"on_each_member's_sign": {"agree": 2, "disagree": 0}, "on_each_pair's_order": {"agree": 1, "disagree": 0}, "mean_difference": -7.05, "mean_absolute_difference_as_percent_of_the_mean_size": 4.6, "mean_absolute_difference_in_changes_between_members_as_percent_of_their_mean_size": 12.0}}}, {"quantity": "the path's highest free energy above the separate reactants at 25 °C, in kJ/mol", "methods_and_checks": ["Each cluster is a free molecule, whose name gives the bond that breaks after a dash, or as atoms 1 and 2 of its SMILES, and one step's rate isn't a film's etch rate. The functionals' values are def2-TZVPD single points by PySCF 2.15.1, in SMD water unless another continuum is named, on B3LYP-D4's structures, which a learned potential proposed, and with B3LYP-D4's vibrations. Any CCSD(T) is Psi4 1.11's DLPNO, with MP2's correction to the basis limit and ωB97M-V's solvation. The separate reactants are the cluster alone, and the etchant with its waters, each at 1 mol/L but for water, which is pure. Every method's barrier is along the path whose top is the lowest found by ωB97M-V, though it may start from a minimum beside that path, and every method's highest free energy is on that same path, which needn't be the lowest by the other methods. These calculations missed their check against measurements. ωB97M-V's barriers are 13 kJ/mol (17%) off on average for molecules in water, and order 49 of 53 clearly different pairs rightly, but its differences are about as far off as the measured ones are large. Against films' etch rates it's 27 kJ/mol (30%) off for Si, Ge and their compounds, and 44 (54%) too low for metals' oxides. It orders only 24 of 35 clear pairs of films rightly, and wrongly makes nitride faster than silica in dilute HF, and Ge slower than Si in H₂O₂."], "members": [{"member": "SiH(SiH₃)₂–H", "ωB97M-V": 126.2, "PBE0-D3(BJ)": 118.2, "r²SCAN-D4": 108.5, "LC-ωPBE-D3(BJ)": 131.1, "ωB97M-V in C-PCM": 116.0}, {"member": "GeH(GeH₃)₂–H", "ωB97M-V": 178.7, "PBE0-D3(BJ)": 167.8, "r²SCAN-D4": 158.0, "LC-ωPBE-D3(BJ)": 184.2, "ωB97M-V in C-PCM": 174.8}], "agreement": {"margin": 4.0, "all methods": {"on_each_member's_sign": {"agree": 2, "disagree": 0}, "on_each_pair's_order": {"agree": 1, "disagree": 0}}, "PBE0-D3(BJ) against ωB97M-V": {"on_each_member's_sign": {"agree": 2, "disagree": 0}, "on_each_pair's_order": {"agree": 1, "disagree": 0}, "mean_difference": -9.45, "mean_absolute_difference_as_percent_of_the_mean_size": 6.2, "mean_absolute_difference_in_changes_between_members_as_percent_of_their_mean_size": 5.5}, "r²SCAN-D4 against ωB97M-V": {"on_each_member's_sign": {"agree": 2, "disagree": 0}, "on_each_pair's_order": {"agree": 1, "disagree": 0}, "mean_difference": -19.2, "mean_absolute_difference_as_percent_of_the_mean_size": 12.6, "mean_absolute_difference_in_changes_between_members_as_percent_of_their_mean_size": 5.7}, "LC-ωPBE-D3(BJ) against ωB97M-V": {"on_each_member's_sign": {"agree": 2, "disagree": 0}, "on_each_pair's_order": {"agree": 1, "disagree": 0}, "mean_difference": 5.2, "mean_absolute_difference_as_percent_of_the_mean_size": 3.4, "mean_absolute_difference_in_changes_between_members_as_percent_of_their_mean_size": 1.1}, "ωB97M-V in C-PCM against ωB97M-V": {"on_each_member's_sign": {"agree": 2, "disagree": 0}, "on_each_pair's_order": {"agree": 1, "disagree": 0}, "mean_difference": -7.05, "mean_absolute_difference_as_percent_of_the_mean_size": 4.6, "mean_absolute_difference_in_changes_between_members_as_percent_of_their_mean_size": 12.0}}}]}